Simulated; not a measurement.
{"material": "Fm-3m HgF₂(111) on P-6m2 GaSe(0001)", "family": "junctions of semiconductors and insulators", "design": {"substrate": "GaSe", "film": "HgF2", "fit": 1}, "method": "One abrupt interface between two stoichiometric slabs in vacuum, at 0 K, with the film strained to the substrate. Indices are on the axes of each space group's standard setting. Each crystal was relaxed beforehand in r²SCAN+rVV10 in VASP. The learned potential PET-MAD ranked its faces and endings, and with D3 chose the arrangement, and but for magnetic metals and some other magnets set the film's thinning and inner displacements and each slab's far face, which DFT holds as they are. r²SCAN+rVV10 in our DFT code (PAW, 480 eV, dipole correction) relaxed up to 6 Å on each side of the interface, and the same atoms of each slab alone, for up to three pairs of endings. The values are those of the pair with the highest work of separation less the cost of its two cuts, which is the potential's less what the bare slabs gain in DFT. Band edges are those of the unstrained bulk crystals in HSE06, plus any spin–orbit shift from r²SCAN in VASP, lined up by the atoms' potentials in each slab's middle, and followed to the interface along any field there.", "check_against_measurements": {"summary": "The valence offsets were compared with published measurements on 103 pairs, whatever face was measured, and the conduction offsets on 40, many of them derived from measured gaps. They were 0.91 and 0.93 eV off (root mean square). Half of the valence offsets were within 0.38 eV, but 19 missed by over 1 eV, and the worst by 3.9 eV. Sorted afterwards, those with a face that is said to be made neutral by a partly filled plane, or with a warning of a field, did no better than predicting no change, and those with a gap of over 6 eV were about 1.2 eV off. The work and the dipole are unchecked. About a fifth of the library was added after this comparison: most of its magnets, ordered alloys and semimetals, every crystal of over 24 atoms, and those with Pr, Nd or a noble gas.", "properties": {"valence offset": {"bar": "missed, with a mean error in a change of 0.92 eV, against a bar of 0.35 and 1.76 for predicting no change", "least_change_taken_as_resolved": "0.95 eV"}, "conduction offset": {"bar": "missed, with a mean error in a change of 0.70 eV, against a bar of 0.35 and 1.42 for predicting no change", "least_change_taken_as_resolved": "0.95 eV"}}}, "known_limit": "Our DFT code often warns that a k-mesh, which is shifted off Γ, lacks the crystal's symmetry. For 107 bulk crystals with that warning, the HSE06 gaps were within 0.1 eV of VASP's. Its effect on the slabs is untested.", "warnings": ["Nothing tests how far the two crystals would react in time, or whether this interface could be grown. Other faces, endings or oxygen contents can give very different values."], "caution": "Some of these results are doubtful; see the notes after them.", "substrate": {"formula": "GaSe", "space_group": "P-6m2", "lattice_lengths_A": [3.76, 3.76, 16.028], "face": "(0001)", "cells_in_the_ending": 1, "outer_planes_before_relaxing": "Se, Ga at 1.2 Å", "on_the_relaxed_bare_face": "each element's outermost atom lies at a depth of 0.0 Å for Se and 1.2 Å for Ga", "hse06_gap_eV": 1.78, "r2scan_rvv10_gap_without_spin_orbit_coupling_eV": 1.39, "spin_orbit_coupling_included": true, "bare_ionisation_energy_eV": 5.44, "bare_electron_affinity_eV": 3.66}, "film": {"formula": "HgF2", "space_group": "Fm-3m", "lattice_lengths_A": [5.54, 5.54, 5.54], "face": "(111)", "cells_in_the_ending": 1, "outer_planes_before_relaxing": "F, Hg at 0.8 Å, F at 1.6 Å", "on_the_relaxed_bare_face": "each element's outermost atom lies at a depth of 0.0 Å for F and 0.9 Å for Hg", "note": "The lattice lengths are the unstrained crystal's, and the bare levels the strained film's.", "hse06_gap_eV": 2.48, "r2scan_rvv10_gap_without_spin_orbit_coupling_eV": 1.44, "spin_orbit_coupling_included": true, "bare_ionisation_energy_eV": 9.1, "bare_electron_affinity_eV": 6.61}, "fit": "1 cell of HgF₂(111) on 1 of GaSe(0001), with [1-10] along [11-20], in 12.2 Å² and 37 atoms; the film is strained by −4.0% and −4.0% in the plane and +6.7% along its normal", "values": {"valence_offset_eV": -2.33, "conduction_offset_eV": -1.63, "work_of_separation_J_per_m2": 0.5, "shortest_distance_across_A": 3.19, "interface_dipole_eV": 1.32, "alignment": "staggered (type II), with the lower conduction edge in HgF₂ and the higher valence edge in GaSe"}, "standard_errors": {"valence_offset_eV": 0.2, "conduction_offset_eV": 0.2, "interface_dipole_eV": 0.2}, "definitions": {"valence_offset_eV": "The film's valence edge less the substrate's.", "conduction_offset_eV": "The film's conduction edge less the substrate's.", "work_of_separation_J_per_m2": "The energy to part the interface into two relaxed slabs, with the film still strained.", "shortest_distance_across_A": "The shortest distance between an atom of the substrate and one of the film.", "interface_dipole_eV": "How far joining raises the film's levels against the substrate's, from where a common vacuum level puts them.", "standard_errors": "Rough allowances for tied endings, a field in a slab, charge in r²SCAN's bands or a semimetal's gap on the k-mesh. They aren't statistical, and leave out the method's own error."}, "search": ["the learned potential PET-MAD, with D3's dispersion, relaxed 32 placings of 2 pairs of endings, and has a work of separation of 0.51 J/m² for this one", "GaSe ends, before relaxing and in one cell of its face, in Se, Ga at 1.2 Å", "HgF₂ ends, before relaxing and in one cell of its face, in F, Hg at 0.8 Å, F at 1.6 Å"], "other_endings": ["in the same DFT with GaSe ending in another arrangement of the same planes, which ranks 0.00 J/m² behind: valence offset −2.33 eV, conduction offset −1.63 eV, dipole +1.35 eV and work of separation 0.50 J/m², with a bare ionisation energy of 5.41 eV for GaSe and F–Se nearest across (its joined cell's furthest atom, of F, moved 0.02 Å; less sure, for charge in r²SCAN's own bands)", "another pair of endings ties with the first, in this ranking or in the potential's alone, so its values could have come first"], "bonding": "shortest distance across 3.19 Å (F–Se, the film's atom first); contacts within 1.17 times their covalent radii and 0.7 Å of both atoms' shortest: none", "structure": {"cell_A": [[3.76, 0.0, 0.0], [-1.88, 3.256, 0.0], [0.0, 0.0, 67.2]], "symbols": "Se Ga Ga Se Se Ga Ga Se Se Ga Ga Se Se Ga Ga Se F Hg F F Hg F F Hg F F Hg F F Hg F F Hg F F Hg F", "substrate_atoms": 16, "positions_from_the_learned_potential_A": [[1.88, 1.09, 6.85], [3.76, 0.0, 8.01], [-1.88, 3.26, 10.45], [1.88, 1.09, 11.61], [0.0, 0.0, 14.88], [0.0, 2.17, 16.04], [0.0, 2.17, 18.47], [0.0, 0.0, 19.62], [1.88, 1.09, 22.89], [0.0, 0.0, 24.05], [0.0, 0.0, 26.48], [1.88, 1.09, 27.64], [0.0, 0.0, 30.91], [-0.0, 2.17, 32.08], [0.0, 2.17, 34.52], [-1.88, 3.25, 35.64], [-0.01, 2.2, 60.35], [-0.01, 0.03, 59.48], [1.87, 1.11, 58.59], [-0.01, 0.03, 56.92], [1.87, 1.11, 56.06], [-0.01, 2.19, 55.17], [1.87, 1.11, 53.51], [-0.01, 2.19, 52.64], [-0.01, 0.02, 51.76], [-0.01, 2.19, 50.1], [-0.01, 0.02, 49.22], [1.87, 1.11, 48.35], [-0.01, 0.02, 46.68], [1.87, 1.11, 45.81], [-0.01, 2.19, 44.94], [1.88, 1.1, 43.25], [-0.0, 2.19, 42.41], [-0.0, 0.02, 41.49], [-0.0, 2.18, 39.83], [-0.0, 0.01, 39.0], [1.88, 1.09, 38.03]], "relaxed_positions_A": [[1.88, 1.09, 6.85], [3.76, 0.0, 8.01], [-1.88, 3.26, 10.45], [1.88, 1.09, 11.61], [0.0, 0.0, 14.88], [0.0, 2.17, 16.04], [0.0, 2.17, 18.47], [0.0, 0.0, 19.62], [1.88, 1.09, 22.89], [0.0, 0.0, 24.05], [0.0, 0.0, 26.48], [1.88, 1.09, 27.64], [0.0, 0.0, 30.91], [-0.0, 2.17, 32.07], [0.0, 2.17, 34.51], [-1.88, 3.26, 35.65], [-0.01, 2.19, 60.25], [-0.01, 0.02, 59.38], [1.88, 1.1, 58.49], [-0.0, 0.02, 56.81], [1.88, 1.1, 55.95], [-0.0, 2.18, 55.07], [1.88, 1.1, 53.4], [-0.0, 2.19, 52.53], [-0.0, 0.01, 51.66], [-0.0, 2.19, 49.99], [-0.0, 0.01, 49.12], [1.88, 1.1, 48.24], [-0.0, 0.02, 46.58], [1.88, 1.1, 45.71], [-0.0, 2.18, 44.83], [1.88, 1.1, 43.19], [-0.0, 2.18, 42.31], [-0.0, 0.01, 41.42], [-0.0, 2.18, 39.78], [-0.0, 0.01, 38.9], [1.88, 1.09, 37.99]], "largest_force_eV_per_A": 0.021}, "notes_on_the_results": {"warnings": ["In r²SCAN's narrower gaps the two crystals' bands overlap, so charge that passes between them may make the offsets too small."]}, "run_times": ["structure search with the learned potential PET-MAD and D3 (37 atoms): 83 s on 16 vCPUs (Intel Xeon).", "r²SCAN+rVV10 potentials and edges of a bulk crystal in our DFT code, 2 runs (3 to 8 atoms): 5 s each on 16 vCPUs (AMD EPYC).", "HSE06 band edges of a bulk crystal in our DFT code, 2 runs (3 to 8 atoms): 7 to 9 s each on 16 vCPUs (AMD EPYC).", "r²SCAN+rVV10 relaxation of a slab in our DFT code, 5 runs (16 to 37 atoms): 21 to 303 s each on 16 vCPUs (AMD EPYC, Intel Xeon).", "r²SCAN+rVV10 single point of a slab in our DFT code, 5 runs (16 to 37 atoms): 15 to 108 s each on 16 vCPUs (AMD EPYC, Intel Xeon)."]}